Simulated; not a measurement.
{"material": "amorphous Si₇₁Sc₂₉ oxynitride with 18% N", "family": "silicate, aluminate and oxynitride glasses", "design": {"Al": 0, "Mg": 0, "Sr": 0, "La": 0, "Y": 0, "Sc": 29, "Ta": 0, "Ti": 0, "nitrogen": 18}, "nominal_atomic_percent": {"Si": 26.28, "Sc": 10.73, "O": 51.65, "N": 11.34}, "method": "One small cell of this glass, which a learned potential quenched from the melt. r²SCAN in the DFT code relaxed the atoms without spin, in a cell whose volume the potential had set, and HSE06 was run on the result. A gap lies between a cell's highest filled and lowest empty levels at Γ, so tail and defect states count. The formation energy is from the elements' crystals and O₂ and N₂ molecules, with no correction. The quench is many orders of magnitude faster than any real melt's, and the glass has no hydrogen or pores, so a deposited film may be denser or lighter. This composition may crystallise, unmix or lose nitrogen when it is really melted.", "check_against_measurements": "None of these values has been checked against measurements.", "atoms_in_the_cell": {"N": 9, "O": 42, "Sc": 9, "Si": 21}, "shows_crystalline_order": false, "formation_energy_ev_per_atom": -2.74, "r2scan_gap_ev": 2.831, "hse06_gap_ev": 3.946, "relaxation": {"converged": true, "steps": 10, "energy_change_ev": -0.168, "largest_force_left_ev_per_angstrom": 0.04}, "structure_from_the_learned_potential": {"cubic_cell_side_angstrom": 10.203, "positions_angstrom": {"N": [[9.324, 7.781, 8.605], [1.233, 1.328, 0.186], [2.852, 5.21, 1.536], [3.262, 1.122, 6.228], [3.56, 0.628, 8.941], [0.875, 4.055, 0.232], [1.471, 6.814, 3.592], [0.903, 2.621, 5.865], [6.96, 1.507, 2.657]], "O": [[4.58, 5.963, 3.355], [6.449, 0.096, 4.901], [3.632, 10.171, 3.759], [0.135, 7.277, 6.006], [6.979, 4.114, 1.625], [7.425, 8.623, 6.792], [2.335, 8.669, 5.531], [5.76, 7.849, 4.819], [3.584, 3.16, 10.072], [8.363, 5.797, 6.927], [1.406, 9.004, 9.51], [1.014, 0.592, 7.726], [6.311, 5.308, 5.294], [7.426, 3.288, 6.476], [0.606, 5.604, 7.949], [9.898, 2.722, 8.341], [6.053, 5.078, 7.935], [4.797, 3.066, 2.515], [7.741, 10.173, 8.999], [2.536, 3.692, 7.517], [3.96, 0.808, 1.349], [9.051, 8.891, 0.736], [1.319, 0.594, 4.354], [2.998, 5.552, 9.023], [9.224, 4.62, 3.143], [5.73, 1.491, 7.614], [5.279, 6.429, 0.763], [6.66, 7.755, 9.174], [1.588, 2.779, 3.106], [6.532, 9.196, 1.676], [5.876, 2.059, 0.207], [8.797, 2.153, 0.227], [8.814, 1.166, 6.606], [7.088, 6.387, 3.015], [1.237, 9.355, 2.223], [3.338, 7.836, 1.853], [2.494, 6.179, 6.271], [3.445, 3.616, 5.151], [8.664, 6.036, 1.1], [9.313, 1.895, 3.9], [4.891, 9.312, 6.9], [0.842, 7.183, 0.936]], "Sc": [[2.106, 0.844, 2.157], [7.256, 7.543, 0.966], [7.568, 1.901, 8.18], [7.951, 0.462, 0.964], [0.495, 5.311, 1.908], [7.638, 1.793, 4.837], [5.445, 0.088, 2.91], [5.134, 6.365, 8.967], [3.338, 4.003, 3.287]], "Si": [[4.397, 0.614, 7.426], [1.815, 0.349, 9.147], [7.994, 5.153, 2.291], [9.688, 6.626, 7.349], [4.23, 1.658, 10.185], [2.616, 2.74, 6.188], [2.139, 5.276, 7.586], [0.057, 1.74, 7.081], [0.063, 8.232, 10.045], [0.628, 2.094, 4.274], [6.191, 2.71, 1.792], [4.038, 6.379, 1.817], [5.936, 6.386, 4.194], [7.066, 4.851, 6.681], [7.809, 8.653, 8.385], [0.132, 2.578, 9.99], [2.531, 4.384, 0.085], [2.679, 10.178, 5.058], [1.595, 7.218, 5.251], [1.726, 7.852, 2.273], [6.146, 9.045, 5.882]]}}, "structure_relaxed_by_dft": {"cubic_cell_side_angstrom": 10.203, "positions_angstrom": {"N": [[9.34, 7.777, 8.599], [1.242, 1.313, 0.2], [2.892, 5.191, 1.52], [3.25, 1.098, 6.239], [3.556, 0.602, 8.938], [0.902, 4.044, 0.23], [1.466, 6.797, 3.593], [0.88, 2.615, 5.887], [6.911, 1.531, 2.665]], "O": [[4.626, 5.996, 3.315], [6.448, 0.109, 4.92], [3.644, 10.158, 3.772], [0.132, 7.253, 6.0], [6.894, 4.142, 1.673], [7.445, 8.661, 6.813], [2.308, 8.667, 5.523], [5.815, 7.839, 4.838], [3.568, 3.126, 10.053], [8.364, 5.79, 6.926], [1.403, 8.983, 9.504], [1.004, 0.602, 7.737], [6.376, 5.28, 5.197], [7.386, 3.311, 6.499], [0.602, 5.578, 7.944], [9.794, 2.63, 8.418], [5.978, 5.238, 7.819], [4.72, 3.053, 2.514], [7.807, 0.0, 9.02], [2.521, 3.676, 7.537], [3.976, 0.782, 1.348], [9.046, 8.858, 0.729], [1.33, 0.606, 4.327], [3.022, 5.568, 9.005], [9.226, 4.598, 3.079], [5.724, 1.447, 7.61], [5.285, 6.463, 0.719], [6.671, 7.812, 9.179], [1.571, 2.811, 3.132], [6.591, 9.21, 1.711], [5.859, 2.072, 0.214], [8.847, 2.186, 0.434], [8.786, 1.187, 6.594], [7.148, 6.43, 2.975], [1.228, 9.338, 2.228], [3.331, 7.834, 1.831], [2.49, 6.164, 6.267], [3.442, 3.577, 5.17], [8.648, 6.001, 1.033], [9.317, 1.868, 3.889], [4.892, 9.273, 6.89], [0.842, 7.167, 0.942]], "Sc": [[2.13, 0.826, 2.171], [7.284, 7.564, 0.973], [7.546, 1.882, 8.173], [8.008, 0.469, 1.045], [0.488, 5.295, 1.882], [7.652, 1.805, 4.832], [5.452, 0.087, 2.914], [5.115, 6.503, 8.924], [3.315, 4.035, 3.323]], "Si": [[4.383, 0.577, 7.426], [1.801, 0.336, 9.156], [7.998, 5.149, 2.245], [9.696, 6.613, 7.348], [4.226, 1.638, 10.188], [2.598, 2.723, 6.206], [2.143, 5.263, 7.586], [0.031, 1.741, 7.107], [0.071, 8.207, 10.049], [0.625, 2.099, 4.288], [6.127, 2.725, 1.801], [4.044, 6.385, 1.781], [5.992, 6.402, 4.138], [7.049, 4.882, 6.641], [7.849, 8.685, 8.4], [0.131, 2.566, 10.048], [2.555, 4.376, 0.077], [2.668, 10.172, 5.045], [1.589, 7.209, 5.244], [1.729, 7.843, 2.281], [6.173, 9.052, 5.886]]}}, "run_times": ["a learned potential's quench at 7 K/ps in LAMMPS, 4 melts to a run, 4 runs (397 to 400 atoms): 3,496 to 4,926 s each on 4 vCPUs (AMD EPYC).", "a learned potential's quench of 6 small cells in LAMMPS (81 atoms): 208 s on 4 vCPUs (Intel Xeon).", "r²SCAN relaxation, 6 runs (81 atoms): 26 to 90 s each on 16 vCPUs (AMD EPYC, Intel Xeon).", "r²SCAN single point, 6 runs (81 atoms): 6 to 15 s each on 16 vCPUs (AMD EPYC, Intel Xeon).", "HSE06 single point, 6 runs (81 atoms): 12 to 22 s each on 16 vCPUs (AMD EPYC, Intel Xeon)."]}